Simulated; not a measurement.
{"formula": "Ti3GeC", "space_group": "Pnma", "property": "orbital make-up of the electronic states", "method": {"name": "r²SCAN, with Löwdin's projections of the states", "program": "our DFT code", "known_error": "In our tests on 61 crystals, our DFT code and VASP agreed within 0.05 eV on a centre and 1 point on a share nine times in ten, but another choice of orbitals often changes a share by 10 to 60% of itself, and typically moves a centre by 0.1 eV, or by 0.3 for an early metal's d and 0.7 for a metal's p."}, "notes": ["Our DFT code projects the states on free atoms' orbitals, made orthogonal by Löwdin's method, and our own script averages over energy, so counts and shares are approximate.", "A shell's centre is the mean energy of the middle 80% of its filled states, over all its element's atoms, and its marks are the means around their 10% and 90% points. Its count includes its share of the bonds, so a formally empty shell has one too.", "Energies are from the Fermi level, and states are counted down to −17 eV. A shell may have gaps between its marks, so its centre is a mean and needn't be a level. Weight in a distant band can pull a mark far out, and the centre too.", "Densities of states are of both spins, and are converged to about 5%, except beside narrow peaks and in dips. Those at the Fermi level are averaged over about 0.1 eV, so beside a steep edge they take in its tail.", "The rest of the states lies in shells that aren't named, such as most elements' outer s, or in no orbital, as between the atoms. Most metals' empty p shells aren't projected on, so their neighbours' counts and shares take in part of that weight."], "values": {"filled_shells": {"Ti 3d": {"electrons_per_atom": 2.9, "centre_eV": -2.0, "lower_mark_eV": -5.8, "upper_mark_eV": -0.3}, "Ge 4s": {"electrons_per_atom": 1.4, "centre_eV": -9.13, "lower_mark_eV": -10.1, "upper_mark_eV": -6.6}, "Ge 4p": {"electrons_per_atom": 3.2, "centre_eV": -3.04, "lower_mark_eV": -5.1, "upper_mark_eV": -1.7}, "C 2p": {"electrons_per_atom": 3.4, "centre_eV": -3.49, "lower_mark_eV": -4.9, "upper_mark_eV": -2.3}}, "states_at_the_fermi_level_per_eV_per_atom": 0.55, "mean_states_per_eV_per_atom_in_ranges_from_the_fermi_level": {"−1.5 to 0 eV": 0.63, "−0.3 to 0 eV": 0.61, "0 to 0.3 eV": 0.52, "0 to 1.5 eV": 0.59}, "shares_at_the_fermi_level_percent": {"Ti 3d": 88, "Ge 4p": 4, "C 2p": 3, "the rest": 5}, "states_at_the_fermi_level_per_eV_per_atom_of_its_element": {"Ti 3d": 0.8, "Ge 4s": 0.006, "Ge 4p": 0.12, "C 2p": 0.072}}, "structure": {"cell": {"a": 7.257, "b": 3.196, "c": 11.879}, "sites": [["Ti", "4c", 0.0231, 0.25, 0.1024], ["Ti", "4c", 0.1697, 0.25, 0.5014], ["Ti", "4c", 0.2939, 0.25, 0.7928], ["Ge", "4c", 0.4192, 0.25, 0.1729], ["C", "4c", 0.1576, 0.25, 0.9456]], "relaxed_in": "r²SCAN", "starting_structure": "a guess, made by putting other elements into another crystal's structure, and relaxing or resizing it with learned potentials"}, "ground_state": {"method": "r²SCAN", "program": "our DFT code", "energy_above_hull_meV_per_atom": 0, "magnetic_order": "none"}, "notes_on_the_results": {"notes": ["Within 1.5 eV of the Fermi level the density of states, per eV and atom and averaged over about 0.1 eV, is highest (0.99) at −0.70 eV. It stays above half of that from −1.18 to +0.23 eV. Within 1.5 eV of the Fermi level it is lowest (0.18) at the lower end of that range."]}, "run_times": {"this_property": ["Our DFT code, r²SCAN single point with density of states (20 atoms, 165 k-points, 1,134-point k-mesh for the density of states): 91 s on 16 vCPUs (Intel Xeon)."]}}